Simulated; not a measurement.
{"material": "P2₁3 PdGa(110) on Ia-3 In₂O₃(110)", "family": "metals on semiconductors and insulators", "design": {"substrate": "In2O3", "film": "PdGa", "fit": 1}, "method": "One abrupt interface between two stoichiometric slabs in vacuum, at 0 K, with the film strained to the substrate. Indices are on the axes of each space group's standard setting. Each crystal was relaxed beforehand in r²SCAN+rVV10 in VASP. The learned potential PET-MAD ranked its faces and endings, and with D3 chose the arrangement, and but for magnetic metals and some other magnets set the film's thinning and inner displacements and each slab's far face, which DFT holds as they are. r²SCAN+rVV10 in our DFT code (PAW, 480 eV, dipole correction) relaxed up to 6 Å on each side of the interface, and the same atoms of each slab alone, for up to three pairs of endings. The values are those of the pair with the highest work of separation less the cost of its two cuts, which is the potential's less what the bare slabs gain in DFT. Band edges are those of the unstrained bulk crystals in HSE06, plus any spin–orbit shift from r²SCAN in VASP, lined up by the atoms' potentials in each slab's middle, and followed to the interface along any field there.", "check_against_measurements": {"summary": "The barriers were compared with published measurements on 249 pairs, whatever face was measured and with a pair's two barriers related by its measured gap, and were 0.45 eV off for electrons and 0.53 for holes (root mean square), with the largest misses on wide gaps. Their differences between two substrates under one metal beat predicting none, though for electrons only narrowly without the gaps of over 5 eV, but those between two metals on one substrate didn't: they were 0.44 eV off against 0.38, though 70% of those measured at 0.2 eV or more had the right sign. The works were compared with those of 62 pairs, mostly from liquid drops on ceramics or glass and then raised by 28% (the median by which the solid metals' calculated surface energies exceed their liquids' measured surface tensions), and were 0.76 J/m² too high on average, most of all on nitrides, SiC and diamond, and their differences were worse than predicting none (1.04 against 0.54 J/m²). The dipole is unchecked. Where two metals' barriers were calculated to differ by 0.65 eV or more, the measured difference was typically a third of that, so a ranking of metals is the calculation's, and may not hold in real contacts. The 25 electron barriers that were calculated at 0.6 eV or less, with 1.5 eV or more for holes, were 0.5 eV too low on average. About a fifth of the library was added after this comparison: most of its magnets, ordered alloys and semimetals, every crystal of over 24 atoms, and those with Pr, Nd or a noble gas. Eleven electron barriers with those metals, seven of them Cr's, were then 0.77 eV off, or 0.43 without Cr on BN, which was 2.2 eV too low. Three more were stopped unfinished.", "properties": {"electron barrier": {"bar": "missed, with an error in a change of substrate of 0.63 eV, against a bar of 0.40 and 1.31 for predicting no change", "least_change_taken_as_resolved": "0.65 eV"}, "hole barrier": {"bar": "missed, with an error in a change of substrate of 0.80 eV, against a bar of 0.40 and 1.71 for predicting no change", "least_change_taken_as_resolved": "0.8 eV"}}, "failed": {"a barrier's change between two metals on one substrate": "an error of 0.44 eV, against a bar of 0.40 and 0.38 for predicting no change", "work of separation": "an error in a change of 1.04 J/m², against a bar of 0.45 and 0.54 for predicting no change"}}, "known_limit": "Against measurements of liquid metals on crystals with a gap, this method's works of separation did worse than predicting no change. They are those of ideal, clean faces, and can be many times the measured ones, above all on diamond, SiC and nitrides.", "warnings": ["Only those faces of In₂O₃ that have small cells were tried, so it may have one of lower energy.", "Nothing tests how far the two crystals would react in time, or whether this interface could be grown. Other faces, endings or oxygen contents can give very different values."], "caution": "Some of these results are doubtful; see the notes after them.", "substrate": {"formula": "In2O3", "space_group": "Ia-3", "lattice_lengths_A": [10.15, 10.15, 10.15], "face": "(110)", "cells_in_the_ending": 1, "outer_planes_before_relaxing": "InO₃, In₃O₂ at 0.4 Å, O at 0.6 Å, In₃O₃ at 2.0 Å", "on_the_relaxed_bare_face": "each element's outermost atom lies at a depth of 0.0 Å for O and 0.3 Å for In", "hse06_gap_eV": 2.6, "r2scan_rvv10_gap_without_spin_orbit_coupling_eV": 1.61, "spin_orbit_coupling_included": true, "bare_ionisation_energy_eV": 7.14, "bare_electron_affinity_eV": 4.54}, "film": {"formula": "PdGa", "space_group": "P2_13", "lattice_lengths_A": [4.889, 4.889, 4.889], "face": "(110)", "cells_in_the_ending": 1, "outer_planes_before_relaxing": "Ga, PdGa at 0.6 Å, Pd₂ at 1.5 Å, PdGa at 2.4 Å", "on_the_relaxed_bare_face": "each element's outermost atom lies at a depth of 0.0 Å for Ga and 0.6 Å for Pd", "note": "The lattice lengths are the unstrained crystal's, and the bare levels the strained film's.", "bare_work_function_eV": 4.77}, "fit": "2 cells of PdGa(110) on 1 of In₂O₃(110), with [1-11] along [1-1-1], in 72.9 Å² and 184 atoms; the film is strained by +3.8% and +3.8% in the plane and −3.7% along its normal", "values": {"electron_barrier_eV": -0.34, "hole_barrier_eV": 2.94, "work_of_separation_J_per_m2": 2.02, "shortest_distance_across_A": 1.82, "interface_dipole_eV": 0.56}, "standard_errors": {"work_of_separation_J_per_m2": 0.02, "electron_barrier_eV": 0.34, "hole_barrier_eV": 0.34, "interface_dipole_eV": 0.34, "shortest_distance_across_A": 0.03}, "definitions": {"electron_barrier_eV": "The substrate's conduction edge less the Fermi level.", "hole_barrier_eV": "The Fermi level less the substrate's valence edge.", "work_of_separation_J_per_m2": "The energy to part the interface into two relaxed slabs, with the film still strained.", "shortest_distance_across_A": "The shortest distance between an atom of the substrate and one of the film.", "interface_dipole_eV": "How far joining raises the film's levels against the substrate's, from where a common vacuum level puts them.", "standard_errors": "Rough allowances for tied endings, a field in a slab, charge in r²SCAN's bands or a semimetal's gap on the k-mesh. They aren't statistical, and leave out the method's own error."}, "search": ["the learned potential PET-MAD, with D3's dispersion, relaxed 120 placings of 6 pairs of endings, and has a work of separation of 2.11 J/m² for this one", "In₂O₃ ends, before relaxing and in one cell of its face, in InO₃, In₃O₂ at 0.4 Å, O at 0.6 Å, In₃O₃ at 2.0 Å", "PdGa ends, before relaxing and in one cell of its face, in Ga, PdGa at 0.6 Å, Pd₂ at 1.5 Å, PdGa at 2.4 Å", "PdGa is chiral, and the search may have laid it in either hand"], "other_endings": ["in the same DFT with In₂O₃ ending in In₃O₃, InO₃ at 0.4 Å, InO₃ at 1.8 Å, In₃O₂ at 2.1 Å, which ranks 0.04 J/m² behind: electron barrier −0.22 eV, hole barrier 2.82 eV, dipole +0.47 eV and work of separation 1.98 J/m², with a bare ionisation energy of 7.11 eV for In₂O₃ and Ga–O nearest across (its joined cell's furthest atom, of Pd, moved 0.67 Å; less sure, for charge in r²SCAN's own bands and a negative barrier)", "in the same DFT with PdGa ending in PdGa, Pd₂ at 0.9 Å, PdGa at 1.7 Å, Ga at 2.4 Å, which ranks 0.29 J/m² behind: electron barrier −0.12 eV, hole barrier 2.72 eV, dipole +0.21 eV and work of separation 1.81 J/m², with a bare work function of 4.63 eV for PdGa and Ga–O nearest across (its joined cell's furthest atom, of Pd, moved 0.48 Å; less sure, for charge in r²SCAN's own bands and a negative barrier)", "another pair of endings ties with the first, in this ranking or in the potential's alone, so its values could have come first"], "bonding": "shortest distance across 1.82 Å (Ga–O, the film's atom first); contacts within 1.17 times their covalent radii and 0.7 Å of both atoms' shortest: Ga–O 8.2 per nm² at 1.82–2.01 Å, Pd–In 8.2 per nm² at 2.57–3.19 Å", "structure": {"cell_A": [[8.79, 0.0, 0.0], [-2.93, 8.288, 0.0], [0.0, 0.0, 48.0]], "symbols": "In O O O In In O O O In O O In O In In O In O O In O O O In In O O O In O O In O In In O In O O In O O O In In O O O In O O In O In In O In O O In O O O In In O O O In O O In O In In O In O O In O O O In In O O O In O O In O In In O In O O In O O O In In O O O In O O In O In In O In O O Ga Pd Ga Pd Pd Pd Ga Ga Ga Pd Ga Pd Pd Pd Ga Ga Ga Pd Ga Pd Pd Pd Ga Ga Ga Pd Ga Pd Pd Pd Ga Ga Ga Pd Ga Pd Pd Pd Ga Ga Ga Pd Ga Pd Pd Pd Ga Ga Ga Pd Ga Pd Pd Pd Ga Ga Ga Pd Ga Pd Pd Pd Ga Ga", "substrate_atoms": 120, "positions_from_the_learned_potential_A": [[4.8, 3.09, 7.25], [0.32, 7.02, 7.02], [0.9, 1.31, 7.03], [5.42, 1.06, 7.13], [7.55, 1.3, 7.33], [1.69, 5.52, 7.29], [5.0, 7.52, 7.32], [6.85, 3.38, 7.28], [3.66, 4.84, 7.2], [-1.68, 7.5, 7.47], [0.86, 4.15, 8.61], [3.6, 2.32, 8.77], [4.21, 0.16, 8.65], [6.55, 5.87, 8.9], [1.47, 2.08, 8.94], [4.42, 6.23, 8.89], [2.29, 6.6, 9.04], [-1.25, 4.02, 9.19], [-0.66, 1.9, 9.33], [2.13, 0.01, 9.3], [1.68, 5.04, 10.53], [5.02, 7.53, 10.59], [5.0, 0.76, 10.59], [3.89, 4.95, 10.6], [4.2, 2.84, 10.79], [-1.66, 6.98, 10.76], [6.28, 3.26, 10.86], [1.97, 2.92, 10.92], [-0.42, 5.16, 10.91], [7.11, 1.17, 11.02], [-0.69, 8.17, 12.22], [1.97, 6.18, 12.28], [4.2, 6.35, 12.3], [-0.43, 2.22, 12.48], [-1.47, 4.14, 12.54], [4.4, 0.0, 12.54], [6.29, 6.06, 12.61], [1.66, 1.93, 12.78], [3.89, 2.11, 12.8], [6.55, 0.11, 12.87], [-1.27, 7.11, 14.1], [6.29, 3.13, 14.17], [3.89, 5.39, 14.18], [-0.43, 5.05, 14.24], [1.66, 5.46, 14.34], [7.52, 1.31, 14.34], [1.97, 3.35, 14.44], [0.85, 7.53, 14.5], [0.85, 0.76, 14.5], [4.2, 3.25, 14.58], [3.78, 8.29, 15.81], [-2.24, 6.44, 15.87], [7.13, 4.28, 15.89], [3.62, 1.74, 16.07], [4.4, 6.22, 16.13], [1.47, 2.07, 16.13], [-0.69, 2.41, 16.2], [1.66, 8.15, 16.37], [2.24, 5.99, 16.39], [5.01, 4.15, 16.45], [7.52, 0.9, 17.69], [2.08, 3.39, 17.76], [-0.85, 4.9, 17.77], [0.96, 0.79, 17.83], [-1.66, 6.97, 17.93], [4.2, 2.83, 17.93], [0.43, 7.38, 18.03], [4.9, 7.04, 18.09], [5.43, 1.02, 18.09], [1.27, 5.32, 18.17], [5.17, 4.03, 19.4], [7.83, 2.04, 19.46], [1.27, 2.21, 19.48], [2.5, 6.37, 19.66], [4.4, 0.0, 19.72], [-1.47, 4.14, 19.72], [3.36, 1.92, 19.78], [4.59, 6.08, 19.96], [-1.97, 6.25, 19.98], [0.69, 4.26, 20.04], [4.59, 2.97, 21.27], [0.43, 7.27, 21.35], [0.96, 1.24, 21.35], [5.43, 0.9, 21.41], [7.52, 1.31, 21.51], [1.66, 5.46, 21.51], [4.9, 7.49, 21.61], [6.71, 3.39, 21.67], [3.78, 4.9, 21.68], [-1.66, 7.39, 21.76], [0.87, 4.15, 23.02], [3.61, 2.3, 23.04], [4.19, 0.13, 23.02], [6.54, 5.89, 23.26], [1.46, 2.08, 23.3], [4.38, 6.22, 23.31], [2.23, 6.55, 23.41], [-1.25, 4.02, 23.5], [8.11, 1.84, 23.55], [2.08, 0.01, 23.65], [1.69, 5.03, 24.89], [4.96, 7.47, 25.02], [4.99, 0.76, 24.9], [3.88, 4.98, 25.1], [4.21, 2.89, 25.0], [-1.7, 7.01, 25.06], [6.32, 3.25, 25.16], [1.97, 2.9, 25.29], [-0.4, 5.21, 25.25], [7.1, 1.13, 25.24], [-0.73, 8.21, 26.62], [1.95, 6.19, 26.75], [4.21, 6.32, 26.85], [-0.45, 2.04, 26.73], [-1.33, 4.13, 26.8], [4.39, 0.0, 26.79], [6.38, 6.12, 26.96], [1.66, 2.05, 27.25], [3.92, 2.13, 27.01], [6.5, 0.23, 27.24], [4.54, 5.57, 40.98], [2.55, 3.86, 40.36], [2.87, 8.19, 40.33], [6.8, 2.29, 39.73], [6.68, 5.35, 39.55], [3.75, 6.17, 38.7], [4.72, 3.57, 38.99], [1.75, 4.6, 38.13], [-1.21, 3.58, 37.77], [5.46, 1.84, 37.14], [5.76, 5.99, 37.16], [3.78, 4.32, 36.48], [3.76, 7.45, 36.13], [6.68, 4.08, 35.49], [1.72, 5.74, 35.52], [4.65, 2.53, 34.87], [4.69, 5.62, 34.45], [2.53, 3.93, 33.84], [2.82, 8.07, 33.82], [6.65, 2.28, 33.17], [6.69, 5.4, 32.82], [3.83, 6.15, 32.19], [4.67, 3.67, 32.14], [1.73, 4.67, 31.53], [-0.95, 3.54, 31.32], [5.4, 1.78, 30.6], [5.69, 6.09, 30.34], [3.64, 4.65, 29.73], [3.75, 7.49, 29.56], [6.74, 3.82, 29.21], [1.62, 5.82, 28.69], [4.69, 2.88, 28.47], [1.61, 1.43, 40.98], [5.48, 8.0, 40.36], [-0.06, 4.05, 40.33], [0.94, 6.43, 39.73], [3.75, 1.21, 39.55], [0.82, 2.03, 38.7], [-1.14, 7.71, 38.99], [7.61, 0.46, 38.13], [1.72, 7.72, 37.77], [-0.4, 5.98, 37.14], [2.83, 1.84, 37.16], [0.84, 0.18, 36.48], [0.83, 3.31, 36.13], [0.82, 8.22, 35.49], [7.58, 1.59, 35.52], [-1.21, 6.67, 34.87], [1.76, 1.48, 34.45], [5.46, 8.08, 33.84], [-0.11, 3.93, 33.82], [0.76, 6.41, 33.13], [3.74, 1.21, 32.85], [0.9, 2.03, 32.19], [-1.22, 7.8, 32.1], [7.59, 0.53, 31.52], [1.95, 7.64, 31.3], [-0.57, 5.95, 30.38], [2.77, 2.11, 30.43], [0.68, 0.5, 29.78], [0.89, 3.51, 29.45], [0.62, 8.21, 29.38], [7.51, 1.46, 28.42], [-1.41, 7.18, 28.16]], "relaxed_positions_A": [[4.8, 3.09, 7.25], [0.32, 7.02, 7.02], [0.9, 1.31, 7.03], [5.42, 1.06, 7.13], [7.55, 1.3, 7.33], [1.69, 5.52, 7.29], [5.0, 7.52, 7.32], [6.85, 3.38, 7.28], [3.66, 4.84, 7.2], [-1.68, 7.5, 7.47], [0.86, 4.15, 8.61], [3.6, 2.32, 8.77], [4.21, 0.16, 8.65], [6.55, 5.87, 8.9], [1.47, 2.08, 8.94], [4.42, 6.23, 8.89], [2.29, 6.6, 9.04], [-1.25, 4.02, 9.19], [-0.66, 1.9, 9.33], [2.13, 0.01, 9.3], [1.68, 5.04, 10.53], [5.02, 7.53, 10.59], [5.0, 0.76, 10.59], [3.89, 4.95, 10.6], [4.2, 2.84, 10.79], [-1.66, 6.98, 10.76], [6.28, 3.26, 10.86], [1.97, 2.92, 10.92], [-0.42, 5.16, 10.91], [7.11, 1.17, 11.02], [-0.69, 8.17, 12.22], [1.97, 6.18, 12.28], [4.2, 6.35, 12.3], [-0.43, 2.22, 12.48], [-1.47, 4.14, 12.54], [4.4, 0.0, 12.54], [6.29, 6.06, 12.61], [1.66, 1.93, 12.78], [3.89, 2.11, 12.8], [6.55, 0.11, 12.87], [-1.27, 7.11, 14.1], [6.29, 3.13, 14.17], [3.89, 5.39, 14.18], [-0.43, 5.05, 14.24], [1.66, 5.46, 14.34], [7.52, 1.31, 14.34], [1.97, 3.35, 14.44], [0.85, 7.53, 14.5], [0.85, 0.76, 14.5], [4.2, 3.25, 14.58], [3.78, 8.29, 15.81], [-2.24, 6.44, 15.87], [7.13, 4.28, 15.89], [3.62, 1.74, 16.07], [4.4, 6.22, 16.13], [1.47, 2.07, 16.13], [-0.69, 2.41, 16.2], [1.66, 8.15, 16.37], [2.24, 5.99, 16.39], [5.01, 4.15, 16.45], [7.52, 0.9, 17.69], [2.08, 3.39, 17.76], [-0.85, 4.9, 17.77], [0.96, 0.79, 17.83], [-1.66, 6.97, 17.93], [4.2, 2.83, 17.93], [0.43, 7.38, 18.03], [4.9, 7.04, 18.09], [5.43, 1.02, 18.09], [1.27, 5.32, 18.17], [5.17, 4.03, 19.4], [7.83, 2.04, 19.46], [1.27, 2.21, 19.48], [2.5, 6.37, 19.66], [4.4, 0.0, 19.72], [-1.47, 4.14, 19.72], [3.36, 1.92, 19.78], [4.59, 6.08, 19.96], [-1.97, 6.25, 19.98], [0.69, 4.26, 20.04], [4.59, 2.97, 21.27], [0.43, 7.27, 21.35], [0.96, 1.24, 21.35], [5.43, 0.9, 21.41], [7.52, 1.31, 21.51], [1.66, 5.46, 21.51], [4.9, 7.49, 21.61], [6.71, 3.39, 21.67], [3.78, 4.9, 21.68], [-1.66, 7.39, 21.76], [0.86, 4.15, 23.0], [3.6, 2.31, 23.03], [4.18, 0.13, 23.03], [6.54, 5.89, 23.25], [1.45, 2.08, 23.31], [4.38, 6.22, 23.34], [2.23, 6.54, 23.39], [-1.25, 4.02, 23.52], [8.1, 1.84, 23.55], [2.07, 0.01, 23.64], [1.69, 5.04, 24.9], [4.97, 7.47, 25.02], [4.98, 0.77, 24.87], [3.87, 4.98, 25.1], [4.21, 2.89, 25.01], [-1.7, 7.0, 25.08], [6.32, 3.26, 25.17], [1.96, 2.9, 25.28], [-0.4, 5.2, 25.25], [7.1, 1.13, 25.26], [-0.76, 8.2, 26.63], [1.92, 6.21, 26.75], [4.21, 6.33, 26.89], [-0.48, 2.07, 26.77], [-1.31, 4.12, 26.82], [4.36, 0.01, 26.77], [6.4, 6.09, 26.97], [1.64, 2.02, 27.24], [3.91, 2.13, 27.0], [6.45, 0.25, 27.17], [4.6, 5.52, 40.93], [2.6, 3.8, 40.31], [2.92, 8.14, 40.28], [6.86, 2.23, 39.69], [6.73, 5.3, 39.5], [3.8, 6.12, 38.65], [4.77, 3.52, 38.95], [1.8, 4.55, 38.09], [-1.15, 3.53, 37.72], [5.51, 1.79, 37.09], [5.81, 5.94, 37.12], [3.83, 4.27, 36.44], [3.81, 7.4, 36.08], [6.73, 4.03, 35.45], [1.77, 5.68, 35.48], [4.7, 2.48, 34.82], [4.75, 5.57, 34.41], [2.59, 3.88, 33.79], [2.87, 8.02, 33.77], [6.71, 2.27, 33.11], [6.75, 5.39, 32.79], [3.85, 6.08, 32.17], [4.73, 3.65, 32.12], [1.79, 4.62, 31.49], [-0.88, 3.53, 31.27], [5.43, 1.7, 30.59], [5.71, 6.1, 30.41], [3.67, 4.71, 29.59], [3.85, 7.5, 29.56], [6.63, 3.89, 29.23], [1.61, 5.87, 28.71], [4.63, 2.77, 28.54], [1.67, 1.38, 40.93], [5.53, 7.95, 40.31], [-0.01, 4.0, 40.28], [1.0, 6.38, 39.69], [3.8, 1.16, 39.5], [0.87, 1.97, 38.65], [-1.09, 7.66, 38.95], [7.66, 0.41, 38.09], [1.78, 7.67, 37.72], [-0.35, 5.93, 37.09], [2.88, 1.79, 37.12], [0.9, 0.13, 36.44], [0.88, 3.25, 36.08], [0.87, 8.17, 35.45], [7.63, 1.54, 35.48], [-1.16, 6.62, 34.82], [1.82, 1.42, 34.41], [5.52, 8.03, 33.79], [-0.06, 3.87, 33.77], [0.82, 6.38, 33.08], [3.8, 1.21, 32.82], [0.93, 1.98, 32.16], [-1.12, 7.79, 32.05], [7.64, 0.5, 31.51], [2.0, 7.6, 31.26], [-0.55, 5.92, 30.34], [2.78, 2.16, 30.45], [0.7, 0.6, 29.7], [0.89, 3.53, 29.38], [0.6, 8.24, 29.4], [7.43, 1.44, 28.46], [-1.4, 7.16, 28.21]], "largest_force_eV_per_A": 0.038}, "notes_on_the_results": {"warnings": ["The Fermi level has reached r²SCAN's own conduction band, whose carriers hold it back, so the barriers are less sure. The edges are read just behind the relaxed atoms.", "A negative barrier's size isn't reliable, since the edges were corrected after the charge had settled, and the k-mesh misses the band's extremum. It means that there is little or no barrier, and that the other is about the gap."]}, "run_times": ["structure search with the learned potential PET-MAD and D3 (184 atoms): 719 s on 16 vCPUs (Intel Xeon).", "r²SCAN+rVV10 potentials and edges of a bulk crystal in our DFT code (40 atoms): 42 s on 16 vCPUs (Intel Xeon).", "HSE06 band edges of a bulk crystal in our DFT code (40 atoms): 15 s on 60 vCPUs (AMD EPYC).", "r²SCAN+rVV10 relaxation of a slab in our DFT code, 7 runs (64 to 184 atoms): 75 to 530 s each on 16 vCPUs (AMD EPYC).", "r²SCAN+rVV10 single point of a slab in our DFT code, 3 runs (184 atoms): 235 to 306 s each on 60 vCPUs (Intel Xeon).", "r²SCAN+rVV10 single point of a slab in our DFT code, 4 runs (64 to 120 atoms): 65 to 138 s each on 16 vCPUs (AMD EPYC, Intel Xeon)."]}